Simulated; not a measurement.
{"formula": "CaGa2Sb2", "space_group": "P6_3/mmc", "property": "orbital make-up of the electronic states", "method": {"name": "r²SCAN+rVV10, with Löwdin's projections of the states", "program": "our DFT code", "known_error": "In our tests on 61 crystals, our DFT code and VASP agreed within 0.05 eV on a centre and 1 point on a share nine times in ten, but another choice of orbitals often changes a share by 10 to 60% of itself, and typically moves a centre by 0.1 eV, or by 0.3 for an early metal's d and 0.7 for a metal's p."}, "notes": ["Our DFT code projects the states on free atoms' orbitals, made orthogonal by Löwdin's method, and our own script averages over energy, so counts and shares are approximate.", "A shell's centre is the mean energy of the middle 80% of its filled states, over all its element's atoms, and its marks are the means around their 10% and 90% points. Its count includes its share of the bonds, so a formally empty shell has one too.", "Energies are from the Fermi level, and states are counted down to −17 eV. A shell may have gaps between its marks, so its centre is a mean and needn't be a level. Weight in a distant band can pull a mark far out, and the centre too.", "Densities of states are of both spins, and are converged to about 5%, except beside narrow peaks and in dips. Those at the Fermi level are averaged over about 0.1 eV, so beside a steep edge they take in its tail.", "The rest of the states lies in shells that aren't named, such as most elements' outer s, or in no orbital, as between the atoms. Most metals' empty p shells aren't projected on, so their neighbours' counts and shares take in part of that weight.", "The empty d shell of Ca is projected on for the shares, and not for the counts.", "The d shell of Ca is wide enough to take in part of the neighbours' states, so its weight at the Fermi level can be too high.", "These states are calculated without spin–orbit coupling, which would split Sb 5p."], "values": {"filled_shells": {"Ga 4s": {"electrons_per_atom": 1.1, "centre_eV": -7.31, "lower_mark_eV": -11.1, "upper_mark_eV": -3.5}, "Ga 4p": {"electrons_per_atom": 2.0, "centre_eV": null, "lower_mark_eV": null, "upper_mark_eV": -1.8}, "Sb 5s": {"electrons_per_atom": 1.5, "centre_eV": -10.03, "lower_mark_eV": -11.4, "upper_mark_eV": -5.9}, "Sb 5p": {"electrons_per_atom": 3.9, "centre_eV": -3.17, "lower_mark_eV": -6.4, "upper_mark_eV": -1.6}}, "states_at_the_fermi_level_per_eV_per_atom": 0.033, "mean_states_per_eV_per_atom_in_ranges_from_the_fermi_level": {"−1.5 to 0 eV": 0.13, "−0.3 to 0 eV": 0.023, "0 to 0.3 eV": 0.044, "0 to 1.5 eV": 0.45}, "shares_at_the_fermi_level_percent": {"Sb 5p": 34, "Ga 4s": 29, "Ca 3d": 10, "Ga 4p": 6, "Sb 5s": 4, "the rest": 17}, "states_at_the_fermi_level_per_eV_per_atom_of_its_element": {"Ca 3d": 0.017, "Ga 4s": 0.024, "Ga 4p": 0.005, "Sb 5s": 0.003, "Sb 5p": 0.028}}, "structure": {"cell": {"a": 4.265, "c": 17.459}, "sites": [["Ca", "2a", 0, 0, 0], ["Ga", "4f", "1/3", "2/3", 0.18], ["Sb", "4f", "1/3", "2/3", 0.6178]], "relaxed_in": "r²SCAN+rVV10", "starting_structure": "a guess, made by putting other elements into another crystal's structure, and relaxing or resizing it with learned potentials"}, "ground_state": {"method": "r²SCAN+rVV10", "program": "our DFT code", "energy_above_hull_meV_per_atom": 13, "magnetic_order": "none"}, "notes_on_the_results": {"notes": ["Part of Ga 4p lies far down, among the s bands, which pull its lower mark down to −10.4 eV, and can pull its centre too, which comes out at −4.41 eV, so neither is given as a value.", "Within 1.5 eV of the Fermi level the density of states, per eV and atom and averaged over about 0.1 eV, is highest (0.95) at +1.15 eV. Within 1.5 eV of the Fermi level it is lowest (0.022) at −0.10 eV."]}, "run_times": {"this_property": ["Our DFT code, r²SCAN+rVV10 single point with density of states, 2 runs (10 atoms, 300 k-points, 1,296-point k-mesh for the density of states): 20 to 21 s each on 16 vCPUs (AMD EPYC).", "Of these, the runs added for the analysis of the shells (methods run: r²SCAN+rVV10) used 5.3 vCPU-minutes.", "Of these, the runs added for the analysis of the Fermi level (methods run: r²SCAN+rVV10) used 5.6 vCPU-minutes.", "A calculation may also rest on runs that weren't added for it."]}}